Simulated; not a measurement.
{"property": "nucleation of a metal on a surface: a small cluster", "metal": "Au", "atoms": 3, "substrate": "Si(111), with one H on each top Si atom", "series": ["Au clusters on Si(111), with one H on each top Si atom, by the number of atoms", "Clusters of 3 atoms on Si(111), with one H on each top Si atom, by the metal", "Clusters of 3 Au atoms, by the substrate"], "slab": "The slab was cut from the bulk crystal, with 3 bilayers and an H-capped back. The lowest bilayer and its H are held. Its cell has 72 atoms.", "method": "Plane-wave PAW DFT, with a dipole correction, a 2×2 k-mesh and 0.03 eV of Gaussian smearing, from which the energies are extrapolated to none. r²SCAN+rVV10 (cutoff 510 eV) chose the structures. PBEsol (510 eV) and rev-vdW-DF2 (510 eV) relaxed those again wherever they give a value, with no wider search. All are on r²SCAN+rVV10's lattice. In the DFT code each final energy had a search for lower electronic states with collinear spins, which doesn't try every magnetic order. There is no spin–orbit, zero-point or thermal term, and no vibrations were calculated. The free atom is in each method's lowest state, which needn't be the real atom's.", "search": "The learned potentials PET-MAD-S v1.6.0 and PET-OMat-S v1.0.0 (with D3) and a third one relaxed 594 random, grown and altered starts, some of them as deep as the lone adatom, and any that split or came within 4.3 Å of its periodic image was dropped. r²SCAN+rVV10 at 450 eV on a 1×1 k-mesh shifted off Γ began to relax 15 of their low structures, and went on with 3, of which 1 had the full settings. A potential also chose some of the relaxations' steps, but every structure here ends on DFT's own forces (at most 0.06 eV/Å, or 0.08 in the other relaxed methods). The lone adatom was relaxed from a structure that another search had found.", "definitions": "On the learned potentials most of this metal's clusters break bonds of this surface, so flat and heaped ones aren't compared. The energies are of the lowest structure that was met by relaxing clusters onto the surface, and include any reaction, so the binding against free atoms is only a lower bound. A positive binding is a gain.", "known_errors": "This method missed our own marks against measurements. In r²SCAN+rVV10, dimers' binding on metals had a median error of 47% (0.09 eV; always guessing the measured median gives 34%), too strong in 6 of 14, with the right sign in 10 of 11 changes over 0.1 eV. Lone atoms' binding, nearly all on metals, had a median error of 26% (0.53 eV; always guessing the measured median gives 15%), too strong in 21 of 26, with the right sign in 48 of 62 changes over 0.1 eV. Whether the flat cluster of six is the lower gave the observed wetting in 50 of 59 pairs, and wrongly said 'wets' in 9 and 'does not wet' in 0, while guessing that metals alone are wetted gets 50. No nitride, silica or passivated face was among these. A search of twice the effort from another seed, on 5 random pairs of this sort, ended over 0.1 eV lower for 3 of 10 structures and as much higher for 1 (by at most 0.6 eV, or 4% of that one's binding against free atoms).", "doubts": ["Some of these results are doubtful; see the notes after them."], "energies_eV": {"binding per atom, against lone adatoms": {"r²SCAN+rVV10": 1.0, "PBEsol": 1.01, "rev-vdW-DF2": 0.95}, "energy per atom over the bulk metal": {"r²SCAN+rVV10": 1.2, "PBEsol": 0.96, "rev-vdW-DF2": 1.05}, "binding per atom, against free atoms": {"r²SCAN+rVV10": 2.62, "PBEsol": 2.77, "rev-vdW-DF2": 2.32}}, "agreement_on_the_sign": {"binding per atom, against lone adatoms": "all 3 methods agree"}, "structures_in_r²SCAN+rVV10": {"surface_cell_ang": [[11.53, 0.0], [-5.77, 9.99]], "lowest": {"shape": "a line", "distances_between_neighbours_ang": [2.64, 2.66], "each_atom's_nearest_in_the_slab_ang": ["H 1.78, H 1.79, Si 2.50", "H 1.78, Si 2.32", "H 1.71, H 1.74, Si 2.49"], "heights_over_the_clean_slab's_highest_atom_but_H_ang": [2.53, 2.16, 1.91], "slab_bonds_parted": {"H–Si": 2}, "largest_move_of_a_slab_atom_but_H_ang": 0.14, "atoms'_Hirshfeld_moments_muB": [0.2, 0.1, 0.1], "moment_of_the_cell_muB": 1.0, "highest_filled_and_lowest_empty_level_on_the_mesh_from_the_vacuum_eV": [-5.12, -4.82], "binding_within_the_cluster_lifted_off_and_frozen_eV": 3.78, "binding_of_that_frozen_cluster_to_the_slab_eV": 4.08, "distance_to_its_periodic_image_ang": 6.3, "atoms_from_its_middle_ang": ["Au 0.00 0.03 0.33", "Au 1.32 -2.25 -0.04", "Au -1.32 2.23 -0.29"], "nearest_slab_atoms_ang": ["H -2.13 3.69 -0.66", "H -0.76 1.42 1.15", "H 0.75 -1.26 1.32", "Si 1.88 -3.19 -2.10", "Si -1.98 3.49 -2.34", "Si -0.06 0.10 -2.17", "Si -1.97 1.21 -2.97", "Si -0.02 -2.11 -2.99", "H -3.89 0.15 -0.70"]}}, "lone_adatom": {"binding_against_the_free_atom_eV": {"r²SCAN+rVV10": 1.61, "PBEsol": 1.76, "rev-vdW-DF2": 1.37}, "in_r²SCAN+rVV10": {"each_atom's_nearest_in_the_slab_ang": ["H 1.61, Si 2.35"], "heights_over_the_clean_slab's_highest_atom_but_H_ang": [1.87], "slab_bonds_parted": {"H–Si": 1}, "largest_move_of_a_slab_atom_but_H_ang": 0.14, "atoms'_Hirshfeld_moments_muB": [0.2], "moment_of_the_cell_muB": 1.0, "highest_filled_and_lowest_empty_level_on_the_mesh_from_the_vacuum_eV": [-5.19, -4.62]}}, "free_atom's_unpaired_electrons": {"r²SCAN+rVV10": 1.0, "PBEsol": 1.0, "rev-vdW-DF2": 1.0, "HSE06+D3(BJ)": 1.0}, "bulk_metal_cohesive_energy_eV": {"r²SCAN+rVV10": 3.82, "PBEsol": 3.73, "rev-vdW-DF2": 3.37}, "clean_slab_in_r²SCAN+rVV10": {"band_edges_from_the_vacuum_on_a_3x3_mesh_through_Gamma_eV": [-4.92, -3.63]}, "other_runs": "Those of the lone adatom, the clean slab and the other references are in this pair's record of two atoms, and each smaller cluster's in its own.", "notes_on_the_results": {"doubts": ["On the learned potentials, bonds of the slab parted under 72% of the clusters of four that were let down on it. Such structures are many, so a lower one may well have been missed, for the lone adatom too."]}, "run_times": ["relaxations with a learned potential, and not DFT, 2 runs (75 atoms): 9 to 23 s each on one shared H100.", "search for a cluster's structures on the learned potential PET-MAD-S v1.6.0 (75 atoms): 546 s on 8 vCPUs (Intel Xeon).", "search for a cluster's structures on the learned potential PET-OMat-S v1.0.0 (75 atoms): 409 s on 8 vCPUs (Intel Xeon).", "r²SCAN+rVV10 points of a first look at a cluster, in the DFT code, 4 runs (75 atoms): 86 to 176 s each on 8 vCPUs (AMD EPYC, AMD EPYC 9755, Intel Xeon).", "r²SCAN+rVV10 points of a first look at a cluster (first steps chosen on PET-MAD-S v1.6.0, corrected to them), in the DFT code, 3 runs (75 atoms): 127 to 189 s each on 8 vCPUs (Intel Xeon).", "r²SCAN+rVV10 points of a first look at a cluster (first steps chosen on PET-OMat-S v1.0.0, corrected to them), in the DFT code, 2 runs (75 atoms): 57 to 81 s each on 8 vCPUs (AMD EPYC).", "r²SCAN+rVV10 points that relax a cluster (first steps chosen on PET-MAD-S v1.6.0, corrected to them), in the DFT code, 3 runs (75 atoms): 65 to 84 s each on 8 vCPUs (AMD EPYC, AMD EPYC 9755).", "r²SCAN+rVV10 points that relax a cluster, with the search for lower states (first steps chosen on PET-MAD-S v1.6.0, corrected to them), in the DFT code (75 atoms): 201 s on 16 vCPUs (AMD EPYC).", "search for a cluster's structures at the lone adatom's depth, on the learned potential PET-MAD-S v1.6.0, 2 runs (75 atoms): 172 to 231 s each on 16 vCPUs (AMD EPYC).", "search for a cluster's structures at the lone adatom's depth, on the learned potential PET-OMat-S v1.0.0, 2 runs (75 atoms): 70 to 85 s each on 16 vCPUs (AMD EPYC, Intel Xeon).", "r²SCAN+rVV10 points of a first look at a cluster (first steps chosen on PET-MAD-S v1.6.0, corrected to them), in the DFT code, 3 runs (75 atoms): 26 to 28 s each on one H100.", "r²SCAN+rVV10 points of a first look at a cluster (first steps chosen on PET-OMat-S v1.0.0, corrected to them), in the DFT code, 3 runs (75 atoms): 17 to 23 s each on one H100.", "PBEsol points that relax a cluster, with the search for lower states (first steps chosen on PET-MAD-S v1.6.0, corrected to them), in the DFT code (75 atoms): 94 s on 16 vCPUs (AMD EPYC).", "rev-vdW-DF2 points that relax a cluster, with the search for lower states (first steps chosen on PET-MAD-S v1.6.0, corrected to them), in the DFT code (75 atoms): 198 s on 16 vCPUs (Intel Xeon).", "r²SCAN+rVV10 single points of a cluster lifted off its slab, with the search for lower states, in the DFT code (3 atoms): 68 s on 8 vCPUs (AMD EPYC 9755)."]}